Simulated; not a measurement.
{"property": "local vibrational modes of a defect", "host": "monoclinic HfO₂", "formula": "HfO2", "defect": "C on a site of O paired with Sc on a site of Hf", "symbol": "C_O–Sc_Hf", "charge": "+1", "space_group_of_the_host": "P2_1/c", "series": ["Local modes of C on a site of O paired with another defect, in monoclinic HfO₂", "Local modes of C_O–Sc_Hf in monoclinic HfO₂, by charge", "Local modes of C_O–Sc_Hf(+1) across hosts"], "method": "Every value is calculated by DFT, and not measured, in the plane-wave PAW program VASP 6.6.1, and is in the meta-GGA r²SCAN unless it's under another method's name. The cell has 96 sites, on the lattice of r²SCAN in our DFT code, with one mean-value k-point, a cutoff of 500 eV and the PAW files C_GW_new, Hf_sv_GW, O_GW_new and Sc_sv_GW. Its charge has a uniform background, and its forces no correction for that. Each run began with a rough one in PBEsol, from neutral atoms, whose mismatch in charge can set off a BRMIX warning there. The form and spin that it starts from were the lowest at this charge in HSE06, in a search of many sites, shapes and spins in our DFT code, on an earlier build, in which this charge is stable for some Fermi levels. That leaves out states whose carrier spreads into the host's bands. Such a search misses a lower form in about 4% of cases. r²SCAN relaxed that start, and moved the light atom (C#1) by ±0.02 Å along three axes. The other force constants began as the perfect supercell's in r²SCAN, with guessed springs for new bonds. Those that a local mode needs were then calculated, by further moves along it, until at least 95% of it lay along calculated moves. That analysis is by our own code. To compare methods, the screened hybrid HSE06 and the GGAs PBEsol and RPBE were each set to relax the defect in that cell, and to move it there along the highest of those modes, up to three (only the highest of a degenerate set), allowing for a small change in their shape. All keep that one lattice. Each method's own would change its values. There is no dispersion term, spin–orbit coupling, temperature or zero-point expansion of the lattice.", "lab_check": "For modes of heavier atoms, r²SCAN passed a check against 45 measured lines in semiconductors, with none in an oxide. It found no mode for one. Its harmonic values of the rest were 2.0% off on average and 9% at worst, and its changes between defects in one host were 8% off, with the right sign in 269 of the 270 that were over 3%. HSE06 was about 2% off, and PBEsol and RPBE 3 to 4% too low. Over both H and heavier atoms, 45 isotope shifts were 4.6% off. Most of the measured lines were read in abstracts, reviews and tables, and no mode in a gap of the host's bands was among them.", "known_error": "In 95 defects in oxides, nitrides and other crystals with wide gaps, a cell of about twice this size changed local modes by 0.5% on average and 2.6% at most, but for one that relaxed otherwise. A 2×2×2 k-mesh changed those of about 120 defects by 0.2% on average and 3% at most. Harder PAW files at 950 eV changed 115 defects' modes by 0.5% on average and 7% at most. Moving every atom changed three defects' by at most 0.2%. A mode near a band's edge can count as local in one cell and not in another, and one can be missed if it's weakly localised, above all in a gap, or if it lies mostly on a displaced neighbour. Under 1,000 cm⁻¹ HSE06's values, which come from its forces, are now and then rough. ", "definitions": "A local mode here lies outside the perfect crystal's phonon bands (over 1% above their top, or in a gap and 2.5% clear of them), and has at least 30% of its kinetic energy on the light atoms and their neighbours. The defect's other atoms may have modes of their own, which are given apart, and only where they were calculated and lie over 2% above the bands. The point group is that of the atoms within about 3 Å of the defect, to 0.05 Å. Modes that it makes degenerate are given as one, at their mean, since the cell's shape and its k-points can split them, and can lower the point group too. Wavenumbers are harmonic unless they're called anharmonic, and are for each element's commonest isotope. Whether a mode shows in infrared absorption or Raman scattering isn't calculated. A light atom's force constants and own wavenumbers are with every other atom held, along its three principal axes, and aren't lines of a spectrum. Its quartiles are those of the wavenumbers among which its kinetic energy along that axis is shared once all atoms move. Inside the host's bands these are rough, since they rest mostly on the perfect crystal's force constants, and are no sharp lines. A small v is a vacancy.", "notes": ["In the search this charge was stable over less than 0.15 eV of Fermi levels in HSE06, so it may not occur in equilibrium.", "In the search another spin lay within about 0.1 eV, so its spin is undecided."], "structure_in_r²SCAN": {"shape": "One C lies 0.91 Å from a 3-fold site of O, with 1 O at 1.32 Å, 1 Sc at 2.31 Å and 2 Hf at 2.45 to 2.47 Å. One Sc lies 0.30 Å from a 7-fold site of Hf, with 6 O at 2.06 to 2.19 Å and 1 C at 2.31 Å. Those two atoms are 2.31 Å apart.", "point_group": "C1", "atoms_Å": {"C#1": "0.000 0.000 0.000", "O#2": "0.397 1.183 0.434", "Sc#3": "2.266 0.308 -0.288", "Hf#4": "-0.959 -2.240 0.291", "Hf#5": "-0.474 0.010 -2.421"}, "largest_force_left_eV/Å": 0.008}, "electrons_in_r²SCAN": {"net_spin_μB": 2, "moments_in_the_atoms'_spheres_μB": {"C#1": 0.72, "O#2": 0.21, "Sc#3": 0.07, "Hf#5": 0.13}, "least_gap_within_one_spin_at_the_k_point_eV": 2.95, "energies_of_other_net_spins_above_it_unrelaxed_eV": {"0 μB, with every electron paired (opposed spins weren't tried, and may lie lower)": 0.52, "4 μB": 4.81}}, "top_of_the_host's_phonon_bands_in_r²SCAN": "820 cm⁻¹, from the force constants of a perfect cell of 144 sites. Those lack the long-range field of the longest longitudinal optical waves, which may lie higher, or in a gap. Without that field a gap among the optical bands can also close, and a mode in it then isn't listed.", "local_modes": [{"r²SCAN_wavenumber_cm⁻¹": 1244, "degeneracy": 1, "lies": "52% above the host's phonon bands", "motion": "It mainly stretches O#2–C#1.", "shares_of_its_kinetic_energy": {"C#1": 0.61, "O#2": 0.38}, "moves_for_a_longest_of_1": {"C#1": "-0.31 -0.89 -0.33", "O#2": "0.18 0.61 0.24"}, "changes_of_bonds_with_those_moves": {"C#1–O#2": 1.68, "C#1–Sc#3": 0.4, "C#1–Hf#4": -0.9, "C#1–Hf#5": -0.38}, "isotopes_in_r²SCAN": [{"change": "¹³C in place of ¹²C at C#1", "wavenumber_cm⁻¹": 1214, "shift_cm⁻¹": -29.7}, {"change": "¹⁸O in place of ¹⁶O at O#2", "wavenumber_cm⁻¹": 1217, "shift_cm⁻¹": -26.6}], "by_method_cm⁻¹": {"r²SCAN": 1244, "HSE06": 1319, "PBEsol": 1288, "RPBE": 1257}, "methods'_range_as_%_of_their_mean": 5.8}], "light_atoms_in_r²SCAN": [{"atom": "C#1", "neighbours_Å": {"O#2": 1.321, "Sc#3": 2.305, "Hf#4": 2.454, "Hf#5": 2.468}, "principal_axes": [{"axis": "-0.33 -0.89 -0.31", "force_constant_eV/Å²": 43.3, "own_wavenumber_cm⁻¹": 990, "quartiles_cm⁻¹": [250, 1240, 1240]}, {"axis": "-0.93 0.24 0.29", "force_constant_eV/Å²": 8.51, "own_wavenumber_cm⁻¹": 439, "quartiles_cm⁻¹": [380, 440, 500]}, {"axis": "0.19 -0.38 0.90", "force_constant_eV/Å²": 7.28, "own_wavenumber_cm⁻¹": 406, "quartiles_cm⁻¹": [330, 420, 440]}]}], "bonds_by_method_Å": {"C#1–O#2": {"r²SCAN": 1.321, "HSE06": 1.307, "PBEsol": 1.309, "RPBE": 1.32}}, "host_crystal": {"primitive_cell_Å": ["5.1136 0.0000 -0.0068", "0.0000 5.1816 0.0000", "-0.8647 0.0000 5.2237"], "supercell_matrices": {"96 sites": [[0, 0, -2], [2, 0, 1], [-1, -2, 0]]}}, "run_times": ["r²SCAN relaxation, force constants and local modes, in VASP, in the small cell (96 atoms): 2,881 s on 32 vCPUs (AMD EPYC).", "HSE06 relaxation and displacements, in VASP, in the small cell (96 atoms): 11,397 s on 32 vCPUs (AMD EPYC).", "PBEsol relaxation and displacements, in VASP, in the small cell (96 atoms): 1,064 s on 32 vCPUs (Intel Xeon).", "RPBE relaxation and displacements, in VASP, in the small cell (96 atoms): 1,059 s on 32 vCPUs (Intel Xeon).", "r²SCAN single point at another spin, in VASP, in the small cell (96 atoms): 139 s on 16 vCPUs (AMD EPYC).", "r²SCAN single point at another spin, in VASP, in the small cell (96 atoms): 232 s on 32 vCPUs (Intel Xeon)."]}